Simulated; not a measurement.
{"material": "amorphous Ge₂₅Sb₉Te₆₆", "family": "chalcogenide glasses", "design": {"Ge": 25, "As": 0, "Sb": 9, "Si": 0, "Ga": 0, "chalcogens": {"Te": 100}}, "nominal_atomic_percent": {"Ge": 25, "Sb": 9, "Te": 66.0}, "method": "One small cell of this glass, which a learned potential quenched from the melt. r²SCAN-D3 in the DFT code relaxed the atoms without spin, in a cell whose volume the potential had set, and HSE06 was run on the result. A gap lies between a cell's highest filled and lowest empty levels at Γ. The gap without tail states leaves about four orbitals per hundred atoms out of each band. The formation energy is from the elements' crystals, with no correction. The quench is many orders of magnitude faster than any real melt's, and the glass has no hydrogen or pores, so a deposited film may be denser or lighter. This composition may crystallise or unmix when it is really melted. In tests r²SCAN-D3 lowered the potential's resting cells by 20 to 75 meV/atom, so the potential's structures are approximate.", "check_against_measurements": "None of these values has been checked against measurements.", "atoms_in_the_cell": {"Ge": 20, "Sb": 8, "Te": 53}, "shows_crystalline_order": false, "formation_energy_ev_per_atom": 0.049, "r2scan_gap_ev": 0.295, "r2scan_gap_without_tail_states_ev": 0.857, "hse06_gap_ev": 0.478, "hse06_gap_without_tail_states_ev": 1.149, "relaxation": {"converged": true, "steps": 14, "energy_change_ev": -2.644, "largest_force_left_ev_per_angstrom": 0.039}, "structure_from_the_learned_potential": {"cubic_cell_side_angstrom": 14.027, "positions_angstrom": {"Ge": [[12.673, 10.665, 8.512], [12.977, 13.506, 6.393], [2.649, 11.971, 5.313], [7.119, 8.278, 1.415], [3.392, 13.93, 1.432], [2.398, 3.468, 2.792], [10.877, 13.785, 13.639], [13.021, 5.635, 3.448], [5.418, 0.129, 5.414], [1.814, 4.374, 10.966], [13.924, 11.595, 12.838], [3.696, 11.747, 12.351], [11.213, 9.551, 10.334], [5.266, 2.717, 4.899], [8.941, 6.004, 4.292], [0.192, 7.995, 11.533], [3.848, 5.952, 6.693], [7.471, 4.304, 7.183], [2.941, 9.811, 0.022], [11.662, 8.493, 5.767]], "Sb": [[7.678, 11.246, 11.828], [4.268, 7.11, 11.939], [6.681, 4.097, 11.093], [9.013, 0.908, 8.109], [6.197, 11.738, 7.953], [8.137, 2.352, 0.961], [11.177, 8.705, 1.766], [13.006, 1.392, 9.518]], "Te": [[6.688, 5.661, 1.323], [1.408, 7.605, 13.905], [8.856, 10.305, 9.425], [12.095, 1.925, 6.787], [1.245, 10.448, 10.907], [13.448, 4.304, 12.039], [8.839, 8.833, 3.46], [11.982, 12.836, 1.956], [2.258, 1.3, 13.048], [1.835, 2.605, 9.07], [10.518, 6.983, 10.614], [10.559, 13.892, 10.203], [5.469, 12.828, 0.049], [8.344, 5.296, 13.114], [10.767, 2.433, 14.026], [0.53, 13.176, 4.338], [8.279, 8.781, 13.131], [5.019, 5.914, 4.27], [11.217, 5.939, 1.401], [13.303, 8.859, 3.63], [2.798, 6.039, 2.587], [0.372, 2.605, 1.381], [2.202, 6.815, 9.935], [11.344, 5.717, 5.639], [7.761, 6.79, 6.624], [2.442, 9.337, 5.393], [4.212, 8.568, 7.356], [13.441, 0.121, 12.57], [6.209, 6.772, 9.915], [1.268, 5.421, 6.272], [11.544, 10.492, 12.795], [10.276, 0.176, 3.615], [4.749, 9.315, 1.925], [3.87, 4.31, 12.654], [7.016, 1.472, 12.58], [7.719, 12.855, 5.813], [4.684, 2.331, 2.085], [3.373, 14.018, 10.872], [12.652, 2.895, 3.511], [11.135, 11.626, 6.529], [2.058, 2.894, 5.333], [4.588, 12.41, 3.572], [1.174, 11.458, 1.126], [4.996, 3.683, 7.849], [8.033, 2.947, 5.0], [8.049, 13.693, 1.979], [13.675, 8.42, 7.58], [3.72, 13.314, 7.371], [9.035, 3.65, 9.228], [0.283, 12.963, 8.607], [12.508, 5.354, 9.638], [6.666, 0.028, 9.526], [5.208, 10.248, 10.81]]}}, "structure_relaxed_by_dft": {"cubic_cell_side_angstrom": 14.027, "positions_angstrom": {"Ge": [[12.629, 10.675, 8.319], [13.117, 13.422, 6.148], [2.984, 12.123, 5.204], [6.943, 8.345, 1.251], [3.374, 0.157, 1.515], [2.592, 3.817, 2.843], [10.846, 13.385, 13.434], [12.944, 5.275, 3.531], [5.728, 0.409, 5.419], [1.621, 4.293, 11.077], [13.974, 11.427, 12.532], [3.693, 11.757, 12.43], [11.291, 9.535, 10.166], [5.326, 3.064, 5.029], [9.031, 5.859, 4.5], [0.091, 7.833, 11.625], [3.988, 6.373, 6.639], [7.433, 4.627, 7.417], [2.95, 9.476, 13.655], [11.606, 8.242, 5.964]], "Sb": [[7.827, 11.192, 11.981], [4.029, 7.027, 12.291], [6.527, 4.199, 11.219], [9.053, 1.057, 7.888], [6.298, 12.152, 8.156], [8.304, 1.878, 1.107], [10.91, 8.367, 1.84], [12.689, 0.997, 9.465]], "Te": [[6.17, 5.806, 0.938], [1.057, 7.627, 0.093], [8.755, 10.086, 9.54], [12.014, 1.765, 6.479], [1.392, 10.226, 10.756], [13.23, 4.51, 12.1], [8.49, 8.868, 3.363], [12.35, 12.609, 1.649], [2.205, 1.375, 13.139], [1.638, 2.606, 9.172], [10.473, 6.969, 9.961], [10.331, 13.519, 9.838], [5.471, 13.074, 0.092], [8.29, 4.781, 13.431], [10.68, 2.055, 13.661], [0.922, 13.465, 4.228], [8.391, 8.657, 13.144], [5.395, 6.35, 4.429], [10.842, 5.539, 1.817], [13.004, 8.623, 3.674], [3.198, 6.357, 2.658], [0.557, 3.251, 1.241], [2.18, 6.675, 10.138], [11.429, 5.456, 5.902], [7.737, 7.074, 6.728], [2.009, 9.815, 5.973], [4.021, 8.85, 7.636], [13.276, 13.957, 12.277], [6.224, 6.944, 10.536], [1.484, 5.765, 6.148], [11.726, 10.071, 12.733], [10.434, 13.539, 3.471], [4.7, 9.624, 1.717], [3.488, 4.093, 12.965], [6.982, 1.022, 12.779], [8.062, 13.105, 5.925], [4.819, 2.481, 2.229], [3.095, 13.897, 10.984], [12.818, 2.498, 3.216], [11.356, 11.42, 6.107], [1.996, 3.171, 5.355], [5.074, 12.544, 3.673], [1.38, 11.614, 0.697], [4.876, 4.197, 7.952], [8.163, 3.186, 5.288], [8.295, 13.073, 1.814], [13.693, 8.32, 7.746], [3.867, 13.519, 7.262], [8.846, 3.913, 9.534], [0.306, 12.847, 8.455], [12.498, 5.157, 9.469], [6.532, 0.681, 9.311], [5.349, 10.558, 10.693]]}}, "run_times": ["a learned potential's quench at 0.5 K/ps in LAMMPS, 4 melts to a run, 4 runs (400 atoms): 4,371 to 4,519 s each on 4 vCPUs (Intel Xeon).", "a learned potential's quench of 6 small cells in LAMMPS (81 atoms): 335 s on 4 vCPUs (AMD EPYC).", "r²SCAN-D3 relaxation, 6 runs (78 to 82 atoms): 149 to 378 s each on 16 vCPUs (AMD EPYC, Intel Xeon).", "r²SCAN-D3 single point, 6 runs (78 to 82 atoms): 12 to 18 s each on 16 vCPUs (AMD EPYC).", "HSE06 single point, 6 runs (78 to 82 atoms): 33 to 63 s each on 16 vCPUs (AMD EPYC, Intel Xeon)."]}